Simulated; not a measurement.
{"formula": "P2TeSe6", "space_group": "R3", "property": "infrared spectrum", "method": {"name": "r²SCAN+rVV10, from the harmonic vibrations at Γ and the Born charges, with the response to a field in r²SCAN", "program": "dft", "known_error": "In our tests of r²SCAN on 200 measured infrared and Raman lines of 41 crystals, half of the frequencies were within 1.6% and nine in ten within 7%, soft ones worst, but no intensity was compared with a measurement."}, "notes": ["By symmetry, the optical modes are 8A + 8E, seen in both Raman and infrared spectra.", "Only a few kinds of bond are examined in naming a mode's motion, so it may also stretch others.", "The lines are at their harmonic, transverse frequencies. Stability away from Γ wasn't calculated. Intensities are areas, averaged over directions and for a mole of the formula as it's written. A relative one has the largest as 100. Brackets give the direction of the field that is absorbed. Only the main shares of the kinetic energy are given.", "The values leave out spin–orbit coupling.", "The remaining notes are on the crystal's structure and ground state.", "The gap in r²SCAN+rVV10 is typically 20 to 30% too narrow, by our tests.", "With spin–orbit coupling a gap in r²SCAN+rVV10 is usually too narrow, so it needn't be nearer the real one than the gap without."], "values": {"infrared_active_lines": 16, "strongest_line_cm-1": 426, "its_intensity_km_per_mol": 1555, "total_intensity_km_per_mol": 3955, "highest_polar_longitudinal_frequency_cm-1": 468, "lines": [{"frequency_cm-1": 48, "symmetry": "A (∥ c)", "relative_intensity": 0, "raman_active": true, "kinetic_energy": "Se 93%", "motion": "turns P₂Se₆ groups"}, {"frequency_cm-1": 52, "symmetry": "E (⊥ c)", "relative_intensity": 5, "raman_active": true, "kinetic_energy": "Se 99%", "motion": "turns P₂Se₆ groups"}, {"frequency_cm-1": 75, "symmetry": "A (∥ c)", "relative_intensity": 0, "raman_active": true, "kinetic_energy": "Se 100%", "motion": "bends P₂Se₆ groups"}, {"frequency_cm-1": 82, "symmetry": "E (⊥ c)", "relative_intensity": 4, "raman_active": true, "kinetic_energy": "Se 88%", "motion": "bends P₂Se₆ groups"}, {"frequency_cm-1": 107, "symmetry": "E (⊥ c)", "relative_intensity": 54, "raman_active": true, "kinetic_energy": "Se 53%, Te 39%", "motion": "stretches Te–Se"}, {"frequency_cm-1": 109, "symmetry": "A (∥ c)", "relative_intensity": 3, "raman_active": true, "kinetic_energy": "Te 45%, P 34%, Se 21%"}, {"frequency_cm-1": 116, "symmetry": "E (⊥ c)", "relative_intensity": 2, "raman_active": true, "kinetic_energy": "Se 78%", "motion": "bends P₂Se₆ groups"}, {"frequency_cm-1": 141, "symmetry": "E (⊥ c)", "relative_intensity": 48, "raman_active": true, "kinetic_energy": "Se 83%", "motion": "bends P₂Se₆ groups"}, {"frequency_cm-1": 142, "symmetry": "A (∥ c)", "relative_intensity": 0, "raman_active": true, "kinetic_energy": "Se 99%", "motion": "bends P₂Se₆ groups"}, {"frequency_cm-1": 159, "symmetry": "E (⊥ c)", "relative_intensity": 1, "raman_active": true, "kinetic_energy": "Se 93%", "motion": "bends P₂Se₆ groups"}, {"frequency_cm-1": 195, "symmetry": "A (∥ c)", "relative_intensity": 4, "raman_active": true, "kinetic_energy": "Se 73%, Te 25%", "motion": "stretches Te–Se"}, {"frequency_cm-1": 215, "symmetry": "A (∥ c)", "relative_intensity": 0, "raman_active": true, "kinetic_energy": "Se 96%", "motion": "stretches P–P"}, {"frequency_cm-1": 302, "symmetry": "A (∥ c)", "relative_intensity": 0, "raman_active": true, "kinetic_energy": "P 54%, Se 41%", "motion": "stretches P–Se symmetrically"}, {"frequency_cm-1": 426, "symmetry": "E (⊥ c)", "relative_intensity": 100, "raman_active": true, "kinetic_energy": "P 82%, Se 16%", "motion": "stretches P–Se antisymmetrically"}, {"frequency_cm-1": 439, "symmetry": "E (⊥ c)", "relative_intensity": 31, "raman_active": true, "kinetic_energy": "P 81%, Se 19%", "motion": "stretches P–Se antisymmetrically"}, {"frequency_cm-1": 468, "symmetry": "A (∥ c)", "relative_intensity": 0, "raman_active": true, "kinetic_energy": "P 95%", "motion": "stretches P–Se symmetrically"}]}, "structure": {"cell": {"a": 6.466, "c": 20.009}, "sites": [["P", "3a", 0, 0, 0], ["P", "3a", 0, 0, 0.112], ["Te", "3a", 0, 0, 0.3881], ["Se", "9b", 0.0106, 0.6709, 0.8098], ["Se", "9b", 0.0183, 0.3342, 0.6357]], "relaxed_in": "r²SCAN+rVV10", "starting_structure": "a guess, made by putting other elements into another crystal's structure, and relaxing or resizing it with learned potentials"}, "ground_state": {"method": "r²SCAN+rVV10", "program": "dft", "energy_above_hull_meV_per_atom": 0, "magnetic_order": "none"}, "notes_on_the_results": {"notes": ["The Born charges, as means over directions and each element's atoms, are 1.96 for P, 5.72 for Te and −1.61 for Se. A line's dipole needn't follow from the mean Born charges, since their principal values run from −0.15 to 3.19 for P, from 3.23 to 6.97 for Te and from −3.65 to −0.02 for Se."]}, "run_times": {"this_property": ["r²SCAN+rVV10 finite-difference Γ-point phonons with their ground state (9 atoms, 81 k-points): 98 s on 16 vCPUs (Intel Xeon).", "r²SCAN DFPT permittivity and Born charges with their ground state (9 atoms, 81 k-points, further k-points of its own for the field's response): 45 s on 16 vCPUs (AMD EPYC).", "Together these used 38 vCPU-minutes."]}}